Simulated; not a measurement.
{"material": "C2/c Ba₂ZnO₃(001) on Ibam SiSe₂(110)", "family": "junctions of semiconductors and insulators", "design": {"substrate": "SiSe2", "film": "Ba2ZnO3", "fit": 1}, "method": "One abrupt interface between two stoichiometric slabs in vacuum, at 0 K, with the film strained to the substrate. Indices are on the axes of each space group's standard setting. Each crystal was relaxed beforehand in r²SCAN+rVV10 in VASP. The learned potential PET-MAD ranked its faces and endings, and with D3 chose the arrangement, and but for magnetic metals and some other magnets set the film's thinning and inner displacements and each slab's far face, which DFT holds as they are. r²SCAN+rVV10 in our DFT code (PAW, 480 eV, dipole correction) relaxed up to 6 Å on each side of the interface, and the same atoms of each slab alone, for up to three pairs of endings. The values are those of the pair with the highest work of separation less the cost of its two cuts, which is the potential's less what the bare slabs gain in DFT. Band edges are those of the unstrained bulk crystals in HSE06, plus any spin–orbit shift from r²SCAN in VASP, lined up by the atoms' potentials in each slab's middle, and followed to the interface along any field there.", "check_against_measurements": {"summary": "The valence offsets were compared with published measurements on 103 pairs, whatever face was measured, and the conduction offsets on 40, many of them derived from measured gaps. They were 0.91 and 0.93 eV off (root mean square). Half of the valence offsets were within 0.38 eV, but 19 missed by over 1 eV, and the worst by 3.9 eV. Sorted afterwards, those with a face that is said to be made neutral by a partly filled plane, or with a warning of a field, did no better than predicting no change, and those with a gap of over 6 eV were about 1.2 eV off. The work and the dipole are unchecked. About a fifth of the library was added after this comparison: most of its magnets, ordered alloys and semimetals, every crystal of over 24 atoms, and those with Pr, Nd or a noble gas.", "properties": {"valence offset": {"bar": "missed, with a mean error in a change of 0.92 eV, against a bar of 0.35 and 1.76 for predicting no change", "least_change_taken_as_resolved": "0.95 eV"}, "conduction offset": {"bar": "missed, with a mean error in a change of 0.70 eV, against a bar of 0.35 and 1.42 for predicting no change", "least_change_taken_as_resolved": "0.95 eV"}}}, "known_limit": "Our DFT code often warns that a k-mesh, which is shifted off Γ, lacks the crystal's symmetry. For 107 bulk crystals with that warning, the HSE06 gaps were within 0.1 eV of VASP's. Its effect on the slabs is untested.", "warnings": ["Nothing tests how far the two crystals would react in time, or whether this interface could be grown. Other faces, endings or oxygen contents can give very different values."], "substrate": {"formula": "SiSe2", "space_group": "Ibam", "lattice_lengths_A": [6.008, 9.642, 5.851], "face": "(110)", "cells_in_the_ending": 1, "outer_planes_before_relaxing": "Se, Se at 1.3 Å, Si₂ at 1.7 Å, Se at 2.2 Å", "on_the_relaxed_bare_face": "each element's outermost atom lies at a depth of 0.0 Å for Se and 1.7 Å for Si", "hse06_gap_eV": 2.66, "r2scan_rvv10_gap_without_spin_orbit_coupling_eV": 2.04, "spin_orbit_coupling_included": true, "bare_ionisation_energy_eV": 6.19, "bare_electron_affinity_eV": 3.53}, "film": {"formula": "Ba2ZnO3", "space_group": "C2/c", "lattice_lengths_A": [5.803, 11.328, 12.557], "face": "(001)", "cells_in_the_ending": 1, "outer_planes_before_relaxing": "O, Ba at 0.5 Å, BaO at 1.4 Å, Zn at 1.6 Å", "on_the_relaxed_bare_face": "each element's outermost atom lies at a depth of 0.0 Å for O, 0.3 Å for Ba and 1.3 Å for Zn", "note": "The lattice lengths are the unstrained crystal's, and the bare levels the strained film's.", "hse06_gap_eV": 4.47, "r2scan_rvv10_gap_without_spin_orbit_coupling_eV": 3.44, "spin_orbit_coupling_included": true, "bare_ionisation_energy_eV": 5.19, "bare_electron_affinity_eV": 0.73}, "fit": "1 cell of Ba₂ZnO₃(001) on 1 of SiSe₂(110), with [100] along [001], in 33.2 Å² and 60 atoms; the film is strained by +0.8% and +0.3% in the plane and −0.3% along its normal", "values": {"valence_offset_eV": 0.98, "conduction_offset_eV": 2.79, "work_of_separation_J_per_m2": 0.35, "shortest_distance_across_A": 3.42, "interface_dipole_eV": -0.02, "alignment": "staggered (type II), with the lower conduction edge in SiSe₂ and the higher valence edge in Ba₂ZnO₃"}, "standard_errors": {}, "definitions": {"valence_offset_eV": "The film's valence edge less the substrate's.", "conduction_offset_eV": "The film's conduction edge less the substrate's.", "work_of_separation_J_per_m2": "The energy to part the interface into two relaxed slabs, with the film still strained.", "shortest_distance_across_A": "The shortest distance between an atom of the substrate and one of the film.", "interface_dipole_eV": "How far joining raises the film's levels against the substrate's, from where a common vacuum level puts them."}, "search": ["the learned potential PET-MAD, with D3's dispersion, relaxed 32 placings, and has a work of separation of 0.42 J/m² for this one", "SiSe₂ ends, before relaxing and in one cell of its face, in Se, Se at 1.3 Å, Si₂ at 1.7 Å, Se at 2.2 Å", "Ba₂ZnO₃ ends, before relaxing and in one cell of its face, in O, Ba at 0.5 Å, BaO at 1.4 Å, Zn at 1.6 Å"], "other_endings": [], "bonding": "shortest distance across 3.42 Å (Ba–Se, the film's atom first); contacts within 1.17 times their covalent radii and 0.7 Å of both atoms' shortest: Ba–Se 12.0 per nm² at 3.42–3.75 Å", "structure": {"cell_A": [[5.851, 0.0, 0.0], [-2.925, 5.68, 0.0], [0.0, 0.0, 51.2]], "symbols": "Se Se Si Si Se Se Se Se Si Si Se Se Se Se Si Si Se Se Se Se Si Si Se Se O Ba O Ba Zn O O Zn Ba O Ba O O Ba O Ba Zn O O Zn Ba O Ba O O Ba O Ba Zn O O Zn Ba O Ba O", "substrate_atoms": 24, "positions_from_the_learned_potential_A": [[-0.02, 3.57, 6.63], [2.91, 5.56, 7.97], [-1.48, 3.85, 8.35], [1.44, 3.85, 8.35], [2.9, 2.14, 8.71], [-0.02, 4.13, 10.08], [-0.0, 0.34, 11.75], [2.93, 2.37, 13.02], [4.39, 0.67, 13.47], [1.46, 0.67, 13.47], [0.0, 4.66, 13.93], [0.0, 1.01, 15.19], [2.93, 2.84, 16.85], [-0.0, 4.87, 18.11], [1.46, 3.18, 18.57], [-1.46, 3.18, 18.57], [0.0, 1.48, 19.03], [2.93, 3.51, 20.29], [0.1, 5.29, 21.92], [0.06, 1.62, 23.36], [-1.38, 5.59, 23.62], [1.56, 5.53, 23.66], [3.04, 3.85, 24.07], [3.0, 0.15, 25.37], [3.99, 2.95, 44.57], [0.6, 2.88, 44.26], [0.33, 0.54, 43.42], [3.59, 0.92, 43.21], [3.61, 4.29, 43.25], [-0.57, 4.23, 42.13], [2.31, 3.18, 42.1], [1.04, 4.25, 41.02], [1.01, 0.9, 40.83], [4.22, 0.51, 40.62], [3.95, 3.08, 39.92], [0.85, 3.15, 39.38], [-1.74, 5.39, 38.52], [1.03, 5.45, 38.01], [3.64, 2.32, 37.29], [1.04, 1.93, 37.04], [-1.9, 4.24, 36.91], [-0.25, 4.23, 35.83], [2.67, 5.34, 35.83], [1.4, 4.24, 34.74], [4.31, 1.93, 34.61], [1.7, 2.32, 34.36], [-1.53, 5.45, 33.64], [1.24, 5.39, 33.13], [-1.36, 3.15, 32.27], [1.41, 3.09, 31.71], [1.11, 0.51, 31.07], [4.35, 0.9, 30.78], [-1.52, 4.25, 30.63], [0.13, 4.27, 29.58], [3.07, 3.19, 29.53], [1.75, 4.29, 28.38], [1.74, 0.92, 28.47], [5.04, 0.52, 28.2], [-1.11, 2.86, 27.28], [1.35, 2.94, 27.09]], "relaxed_positions_A": [[-0.02, 3.57, 6.63], [2.91, 5.56, 7.97], [-1.48, 3.85, 8.35], [1.44, 3.85, 8.35], [2.9, 2.14, 8.71], [-0.02, 4.13, 10.08], [0.0, 0.34, 11.75], [2.93, 2.37, 13.02], [4.39, 0.67, 13.47], [1.46, 0.67, 13.47], [0.0, 4.66, 13.93], [0.0, 1.01, 15.19], [2.93, 2.84, 16.85], [0.0, 4.87, 18.11], [1.46, 3.18, 18.57], [-1.46, 3.18, 18.57], [0.0, 1.48, 19.03], [2.93, 3.51, 20.29], [0.12, 5.27, 21.95], [0.06, 1.59, 23.33], [-1.37, 5.58, 23.66], [1.57, 5.52, 23.7], [3.05, 3.85, 24.14], [3.02, 0.18, 25.4], [3.98, 2.94, 44.52], [0.59, 2.87, 44.21], [0.33, 0.53, 43.37], [3.59, 0.91, 43.17], [3.61, 4.28, 43.21], [-0.58, 4.22, 42.08], [2.3, 3.17, 42.05], [1.03, 4.24, 40.97], [1.01, 0.89, 40.78], [4.22, 0.5, 40.57], [3.95, 3.07, 39.87], [0.85, 3.14, 39.33], [-1.75, 5.38, 38.48], [1.02, 5.44, 37.96], [3.64, 2.32, 37.24], [1.03, 1.92, 37.0], [-1.91, 4.23, 36.86], [-0.26, 4.22, 35.78], [2.67, 5.33, 35.78], [1.39, 4.23, 34.7], [4.3, 1.92, 34.56], [1.7, 2.32, 34.32], [-1.53, 5.44, 33.6], [1.23, 5.38, 33.09], [-1.36, 3.14, 32.23], [1.4, 3.1, 31.7], [1.1, 0.52, 31.02], [4.34, 0.9, 30.77], [-1.53, 4.26, 30.6], [0.09, 4.26, 29.5], [3.05, 3.19, 29.5], [1.73, 4.31, 28.33], [1.72, 0.95, 28.46], [5.01, 0.55, 28.17], [-1.13, 2.91, 27.32], [1.37, 2.95, 27.02]], "largest_force_eV_per_A": 0.018}, "run_times": ["structure search with the learned potential PET-MAD and D3 (60 atoms): 191 s on 16 vCPUs (AMD EPYC).", "r²SCAN+rVV10 potentials and edges of a bulk crystal in our DFT code, 2 runs (6 to 24 atoms): 6 to 14 s each on 16 vCPUs (AMD EPYC).", "HSE06 band edges of a bulk crystal in our DFT code (6 atoms): 11 s on 16 vCPUs (AMD EPYC).", "HSE06 band edges of a bulk crystal in our DFT code (24 atoms): 9 s on 60 vCPUs (AMD EPYC).", "r²SCAN+rVV10 relaxation of a slab in our DFT code, 3 runs (24 to 60 atoms): 66 to 234 s each on 16 vCPUs (Intel Xeon).", "r²SCAN+rVV10 single point of a slab in our DFT code, 3 runs (24 to 60 atoms): 12 to 89 s each on 16 vCPUs (AMD EPYC, Intel Xeon)."]}